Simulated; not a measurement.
{"material": "Fm-3m SnTe(100) on C2/m As₂Te₃(201)", "family": "junctions of semiconductors and insulators", "design": {"substrate": "As2Te3", "film": "SnTe", "fit": 1}, "method": "One abrupt interface between two stoichiometric slabs in vacuum, at 0 K, with the film strained to the substrate. Indices are on the axes of each space group's standard setting. Each crystal was relaxed beforehand in r²SCAN+rVV10 in VASP. The learned potential PET-MAD ranked its faces and endings, and with D3 chose the arrangement, and but for magnetic metals and some other magnets set the film's thinning and inner displacements and each slab's far face, which DFT holds as they are. r²SCAN+rVV10 in our DFT code (PAW, 480 eV, dipole correction) relaxed up to 6 Å on each side of the interface, and the same atoms of each slab alone, for up to three pairs of endings. The values are those of the pair with the highest work of separation less the cost of its two cuts, which is the potential's less what the bare slabs gain in DFT. Band edges are those of the unstrained bulk crystals in HSE06, plus any spin–orbit shift, lined up by the atoms' potentials in each slab's middle, and followed to the interface along any field there. The spin–orbit shifts of As₂Te₃ and SnTe are HSE06's own, on that build. They're how far the whole zone's edges move, against the mean potential, when the coupling is turned on.", "check_against_measurements": {"summary": "The valence offsets were compared with published measurements on 103 pairs, whatever face was measured, and the conduction offsets on 40, many of them derived from measured gaps. They were 0.91 and 0.93 eV off (root mean square). Half of the valence offsets were within 0.38 eV, but 19 missed by over 1 eV, and the worst by 3.9 eV. Sorted afterwards, those with a face that is said to be made neutral by a partly filled plane, or with a warning of a field, did no better than predicting no change, and those with a gap of over 6 eV were about 1.2 eV off. The work and the dipole are unchecked. About a fifth of the library was added after this comparison: most of its magnets, ordered alloys and semimetals, every crystal of over 24 atoms, and those with Pr, Nd or a noble gas.", "properties": {"valence offset": {"bar": "missed, with a mean error in a change of 0.92 eV, against a bar of 0.35 and 1.76 for predicting no change", "least_change_taken_as_resolved": "0.95 eV"}, "conduction offset": {"bar": "missed, with a mean error in a change of 0.70 eV, against a bar of 0.35 and 1.42 for predicting no change", "least_change_taken_as_resolved": "0.95 eV"}}}, "known_limit": "Our DFT code often warns that a k-mesh, which is shifted off Γ, lacks the crystal's symmetry. For 107 bulk crystals with that warning, the HSE06 gaps were within 0.1 eV of VASP's. Its effect on the slabs is untested.", "warnings": ["Nothing tests how far the two crystals would react in time, or whether this interface could be grown. Other faces, endings or oxygen contents can give very different values."], "caution": "Some of these results are doubtful; see the notes after them.", "substrate": {"formula": "As2Te3", "space_group": "C2/m", "lattice_lengths_A": [14.653, 4.022, 10.022], "face": "(201)", "cells_in_the_ending": 1, "outer_planes_before_relaxing": "Te, Te at 0.6 Å, AsTe at 1.3 Å, As at 1.9 Å", "on_the_relaxed_bare_face": "each element's outermost atom lies at a depth of 0.0 Å for Te and 1.4 Å for As", "hse06_gap_eV": 0.58, "r2scan_rvv10_gap_without_spin_orbit_coupling_eV": 0.57, "spin_orbit_coupling_included": true, "bare_ionisation_energy_eV": 4.92, "bare_electron_affinity_eV": 4.33}, "film": {"formula": "SnTe", "space_group": "Fm-3m", "lattice_lengths_A": [6.337, 6.337, 6.337], "face": "(100)", "cells_in_the_ending": 1, "outer_planes_before_relaxing": "SnTe, SnTe at 3.2 Å", "on_the_relaxed_bare_face": "each element's outermost atom lies at a depth of 0.0 Å for Te and 0.1 Å for Sn", "note": "The lattice lengths are the unstrained crystal's, and the bare levels the strained film's.", "hse06_gap_eV": null, "r2scan_rvv10_gap_without_spin_orbit_coupling_eV": 0.06, "spin_orbit_coupling_included": true, "bare_ionisation_energy_eV": null, "bare_electron_affinity_eV": null}, "fit": "8 cells of SnTe(100) on 3 of As₂Te₃(201), with [010] along [010], in 155.4 Å² and 232 atoms; the film is strained by +1.7% and −4.8% in the plane and +0.4% along its normal", "values": {"valence_offset_eV": null, "conduction_offset_eV": null, "work_of_separation_J_per_m2": 0.32, "shortest_distance_across_A": 3.11, "interface_dipole_eV": -0.17, "alignment": null}, "standard_errors": {"valence_offset_eV": null, "conduction_offset_eV": null, "interface_dipole_eV": 0.2}, "definitions": {"valence_offset_eV": "The film's valence edge less the substrate's.", "conduction_offset_eV": "The film's conduction edge less the substrate's.", "work_of_separation_J_per_m2": "The energy to part the interface into two relaxed slabs, with the film still strained.", "shortest_distance_across_A": "The shortest distance between an atom of the substrate and one of the film.", "interface_dipole_eV": "How far joining raises the film's levels against the substrate's, from where a common vacuum level puts them.", "standard_errors": "Rough allowances for tied endings, a field in a slab, charge in r²SCAN's bands or a semimetal's gap on the k-mesh. They aren't statistical, and leave out the method's own error."}, "search": ["the learned potential PET-MAD, with D3's dispersion, relaxed 32 placings, and has a work of separation of 0.33 J/m² for this one", "As₂Te₃ ends, before relaxing and in one cell of its face, in Te, Te at 0.6 Å, AsTe at 1.3 Å, As at 1.9 Å", "SnTe ends, before relaxing and in one cell of its face, in SnTe, SnTe at 3.2 Å"], "other_endings": [], "bonding": "shortest distance across 3.11 Å (Sn–Te, the film's atom first); contacts within 1.17 times their covalent radii and 0.7 Å of both atoms' shortest: Sn–Te 0.6 per nm² at 3.11 Å", "structure": {"cell_A": [[-12.065, 0.0, 0.0], [-6.032, -12.884, 0.0], [0.0, 0.0, 57.6]], "symbols": "Te Te As Te As As Te As Te Te Te Te As Te As As Te As Te Te Te Te As Te As As Te As Te Te Te Te As Te As As Te As Te Te Te Te As Te As As Te As Te Te Te Te As Te As As Te As Te Te Te Te As Te As As Te As Te Te Te Te As Te As As Te As Te Te Te Te As Te As As Te As Te Te Te Te As Te As As Te As Te Te Te Te As Te As As Te As Te Te Te Te As Te As As Te As Te Te Sn Te Sn Te Sn Te Sn Te Sn Te Sn Te Sn Te Sn Te Sn Te Sn Te Sn Te Sn Te Sn Te Sn Te Sn Te Sn Te Sn Te Sn Te Sn Te Sn Te Sn Te Sn Te Sn Te Sn Te Sn Te Sn Te Sn Te Sn Te Sn Te Sn Te Sn Te Sn Te Sn Te Sn Te Sn Te Sn Te Sn Te Sn Te Sn Te Sn Te Sn Te Sn Te Sn Te Sn Te Sn Te Sn Te Sn Te Sn Te Sn Te Sn Te Sn Te Sn Te Sn Te Sn Te Sn Te Sn Te", "substrate_atoms": 120, "positions_from_the_learned_potential_A": [[-14.07, -12.17, 7.24], [-12.06, -8.79, 7.79], [-12.05, -1.55, 8.54], [-14.08, -5.15, 8.49], [-12.07, -11.18, 9.08], [-14.08, -8.05, 9.68], [-2.0, -1.14, 10.28], [-12.06, -4.76, 10.28], [-14.07, -10.43, 10.97], [-12.06, -7.06, 11.56], [-2.01, -3.83, 12.88], [-12.06, -0.46, 13.53], [-14.08, -6.16, 14.12], [-12.06, -9.83, 14.27], [-12.06, -2.9, 14.8], [-12.06, -12.61, 15.38], [-12.06, -5.69, 15.91], [-14.08, -9.36, 16.06], [-2.01, -2.17, 16.65], [-14.08, -11.69, 17.3], [-12.06, -8.46, 18.56], [-14.08, -5.09, 19.21], [-12.06, -10.79, 19.8], [-12.06, -1.57, 19.95], [-14.08, -7.53, 20.49], [-12.06, -4.36, 21.06], [-14.08, -10.32, 21.59], [-2.01, -1.1, 21.74], [-12.06, -6.8, 22.33], [-2.01, -3.43, 22.98], [-12.07, -0.27, 24.35], [-12.13, -9.81, 24.81], [-12.07, -2.56, 25.65], [-14.05, -6.11, 25.47], [-12.07, -12.17, 26.21], [-14.07, -9.01, 26.62], [-2.02, -2.15, 27.44], [-12.09, -5.69, 27.26], [-14.09, -11.31, 28.06], [-12.01, -8.02, 28.48], [-10.05, -12.17, 7.24], [-8.04, -8.79, 7.79], [-8.03, -1.55, 8.54], [-10.06, -5.15, 8.49], [-8.04, -11.18, 9.08], [-10.06, -8.05, 9.68], [-10.04, -1.14, 10.28], [-8.04, -4.76, 10.28], [-10.05, -10.43, 10.97], [-8.04, -7.06, 11.56], [-10.05, -3.83, 12.88], [-8.04, -0.46, 13.53], [-10.05, -6.16, 14.12], [-8.04, -9.83, 14.27], [-8.04, -2.9, 14.8], [-8.04, -12.61, 15.38], [-8.04, -5.69, 15.91], [-10.05, -9.36, 16.06], [-10.05, -2.17, 16.65], [-10.05, -11.69, 17.3], [-8.04, -8.46, 18.56], [-10.05, -5.09, 19.21], [-8.04, -10.79, 19.8], [-8.04, -1.57, 19.95], [-10.05, -7.53, 20.49], [-8.04, -4.36, 21.06], [-10.05, -10.32, 21.59], [-10.05, -1.1, 21.74], [-8.04, -6.8, 22.33], [-10.05, -3.43, 22.98], [-8.05, -0.26, 24.33], [-8.02, -9.83, 24.8], [-8.05, -2.55, 25.63], [-10.06, -6.12, 25.56], [-8.06, -12.17, 26.22], [-10.06, -9.0, 26.69], [-10.06, -2.12, 27.41], [-8.06, -5.72, 27.3], [-10.06, -11.4, 28.05], [-8.11, -8.09, 28.48], [-6.03, -12.17, 7.24], [-16.08, -8.79, 7.79], [-4.01, -1.55, 8.54], [-6.04, -5.15, 8.49], [-16.09, -11.18, 9.08], [-6.04, -8.05, 9.68], [-6.02, -1.14, 10.28], [-4.02, -4.76, 10.28], [-6.03, -10.43, 10.97], [-4.02, -7.06, 11.56], [-6.03, -3.83, 12.88], [-4.02, -0.46, 13.53], [-6.03, -6.16, 14.12], [-16.09, -9.83, 14.27], [-4.02, -2.9, 14.8], [-16.09, -12.61, 15.38], [-4.02, -5.69, 15.91], [-6.03, -9.36, 16.06], [-6.03, -2.17, 16.65], [-6.03, -11.69, 17.3], [-4.02, -8.46, 18.56], [-6.03, -5.09, 19.21], [-16.09, -10.79, 19.8], [-4.02, -1.57, 19.95], [-6.03, -7.53, 20.49], [-4.02, -4.36, 21.06], [-6.03, -10.32, 21.59], [-6.03, -1.1, 21.74], [-4.02, -6.8, 22.33], [-6.03, -3.43, 22.98], [-4.04, -0.27, 24.36], [-16.1, -9.77, 24.83], [-4.04, -2.56, 25.66], [-6.11, -6.11, 25.51], [-16.12, -12.15, 26.16], [-6.09, -9.0, 26.65], [-6.06, -2.14, 27.44], [-4.03, -5.6, 27.16], [-6.04, -11.34, 28.05], [-4.06, -7.83, 28.5], [-4.3, -0.17, 50.23], [-4.3, -3.41, 50.36], [-4.3, -3.39, 47.3], [-4.3, -0.19, 47.23], [-4.3, -0.17, 44.02], [-4.3, -3.39, 44.02], [-4.3, -3.39, 40.84], [-4.3, -0.17, 40.84], [-4.3, -0.17, 37.66], [-4.3, -3.39, 37.66], [-4.29, -3.4, 34.36], [-4.29, -0.14, 34.4], [-4.3, -0.31, 31.32], [-4.28, -3.36, 31.26], [-7.32, -3.39, 50.23], [-7.31, -6.63, 50.36], [-7.32, -6.61, 47.3], [-7.31, -3.41, 47.23], [-7.31, -3.39, 44.02], [-7.31, -6.61, 44.02], [-7.31, -6.61, 40.84], [-7.31, -3.39, 40.84], [-7.31, -3.39, 37.66], [-7.31, -6.61, 37.66], [-7.3, -6.61, 34.45], [-7.31, -3.34, 34.44], [-7.31, -3.48, 31.41], [-7.28, -6.48, 31.5], [-10.33, -6.61, 50.23], [-10.33, -9.85, 50.36], [-10.33, -9.83, 47.3], [-10.33, -6.63, 47.23], [-10.33, -6.61, 44.02], [-10.33, -9.84, 44.02], [-10.33, -9.84, 40.84], [-10.33, -6.61, 40.84], [-10.33, -6.61, 37.66], [-10.33, -9.84, 37.66], [-10.33, -9.81, 34.44], [-10.31, -6.58, 34.41], [-10.34, -6.81, 31.17], [-10.33, -9.81, 31.48], [-13.35, -9.83, 50.23], [-7.31, -0.19, 50.36], [-7.32, -0.17, 47.3], [-13.35, -9.85, 47.23], [-13.34, -9.84, 44.02], [-7.31, -0.17, 44.02], [-7.31, -0.17, 40.84], [-13.34, -9.84, 40.84], [-13.34, -9.84, 37.66], [-7.31, -0.17, 37.66], [-7.31, -0.13, 34.4], [-13.34, -9.79, 34.4], [-13.36, -10.02, 31.14], [-7.3, -0.14, 31.38], [-10.33, -0.17, 50.23], [-10.33, -3.41, 50.36], [-10.33, -3.39, 47.3], [-10.33, -0.19, 47.23], [-10.33, -0.17, 44.02], [-10.33, -3.39, 44.02], [-10.33, -3.39, 40.84], [-10.33, -0.17, 40.84], [-10.33, -0.17, 37.66], [-10.33, -3.39, 37.66], [-10.33, -3.42, 34.33], [-10.33, -0.15, 34.35], [-10.34, -0.31, 31.29], [-10.32, -3.35, 31.29], [-13.35, -3.39, 50.23], [-13.34, -6.63, 50.36], [-13.35, -6.61, 47.3], [-13.35, -3.41, 47.23], [-13.34, -3.39, 44.02], [-13.34, -6.61, 44.02], [-13.34, -6.61, 40.84], [-13.34, -3.39, 40.84], [-13.34, -3.39, 37.66], [-13.34, -6.61, 37.66], [-13.34, -6.63, 34.44], [-13.34, -3.34, 34.44], [-13.34, -3.47, 31.41], [-13.34, -6.49, 31.48], [-4.3, -6.61, 50.23], [-16.36, -9.85, 50.36], [-16.37, -9.83, 47.3], [-4.3, -6.63, 47.23], [-4.3, -6.61, 44.02], [-16.36, -9.84, 44.02], [-16.36, -9.84, 40.84], [-4.3, -6.61, 40.84], [-4.3, -6.61, 37.66], [-16.36, -9.84, 37.66], [-16.35, -9.84, 34.45], [-4.28, -6.58, 34.54], [-4.29, -6.73, 31.35], [-16.35, -9.8, 31.48], [-7.32, -9.83, 50.23], [-1.28, -0.19, 50.36], [-1.28, -0.17, 47.3], [-7.31, -9.85, 47.23], [-7.31, -9.84, 44.02], [-1.28, -0.17, 44.02], [-1.28, -0.17, 40.84], [-7.31, -9.84, 40.84], [-7.31, -9.84, 37.66], [-1.28, -0.17, 37.66], [-1.28, -0.15, 34.39], [-7.3, -9.79, 34.41], [-7.31, -10.0, 31.27], [-1.29, -0.13, 31.36]], "relaxed_positions_A": [[-14.07, -12.17, 7.24], [-12.06, -8.79, 7.79], [-12.05, -1.55, 8.54], [-14.08, -5.15, 8.49], [-12.07, -11.18, 9.08], [-14.08, -8.05, 9.68], [-2.0, -1.14, 10.28], [-12.06, -4.76, 10.28], [-14.07, -10.43, 10.97], [-12.06, -7.06, 11.56], [-2.01, -3.83, 12.88], [-12.06, -0.46, 13.53], [-14.08, -6.16, 14.12], [-12.06, -9.83, 14.27], [-12.06, -2.9, 14.8], [-12.06, -12.61, 15.38], [-12.06, -5.69, 15.91], [-14.08, -9.36, 16.06], [-2.01, -2.17, 16.65], [-14.08, -11.69, 17.3], [-12.06, -8.46, 18.56], [-14.08, -5.09, 19.21], [-12.06, -10.79, 19.8], [-12.06, -1.57, 19.95], [-14.08, -7.53, 20.49], [-12.06, -4.36, 21.06], [-14.08, -10.32, 21.59], [-2.01, -1.1, 21.74], [-12.06, -6.8, 22.33], [-2.01, -3.43, 22.98], [-12.06, -0.25, 24.29], [-12.12, -9.78, 24.81], [-12.07, -2.54, 25.58], [-14.05, -6.21, 25.42], [-12.07, -12.17, 26.18], [-14.07, -9.02, 26.62], [-2.01, -2.06, 27.38], [-12.08, -5.74, 27.2], [-14.09, -11.35, 28.02], [-12.02, -8.03, 28.48], [-10.05, -12.17, 7.24], [-8.04, -8.79, 7.79], [-8.03, -1.55, 8.54], [-10.06, -5.15, 8.49], [-8.04, -11.18, 9.08], [-10.06, -8.05, 9.68], [-10.04, -1.14, 10.28], [-8.04, -4.76, 10.28], [-10.05, -10.43, 10.97], [-8.04, -7.06, 11.56], [-10.05, -3.83, 12.88], [-8.04, -0.46, 13.53], [-10.05, -6.16, 14.12], [-8.04, -9.83, 14.27], [-8.04, -2.9, 14.8], [-8.04, -12.61, 15.38], [-8.04, -5.69, 15.91], [-10.05, -9.36, 16.06], [-10.05, -2.17, 16.65], [-10.05, -11.69, 17.3], [-8.04, -8.46, 18.56], [-10.05, -5.09, 19.21], [-8.04, -10.79, 19.8], [-8.04, -1.57, 19.95], [-10.05, -7.53, 20.49], [-8.04, -4.36, 21.06], [-10.05, -10.32, 21.59], [-10.05, -1.1, 21.74], [-8.04, -6.8, 22.33], [-10.05, -3.43, 22.98], [-8.05, -0.25, 24.29], [-8.01, -9.79, 24.8], [-8.05, -2.54, 25.58], [-10.04, -6.24, 25.5], [-8.05, -12.17, 26.19], [-10.05, -9.01, 26.7], [-10.06, -2.05, 27.36], [-8.05, -5.77, 27.23], [-10.06, -11.42, 28.02], [-8.09, -8.1, 28.48], [-6.03, -12.17, 7.24], [-16.08, -8.79, 7.79], [-4.01, -1.55, 8.54], [-6.04, -5.15, 8.49], [-16.09, -11.18, 9.08], [-6.04, -8.05, 9.68], [-6.02, -1.14, 10.28], [-4.02, -4.76, 10.28], [-6.03, -10.43, 10.97], [-4.02, -7.06, 11.56], [-6.03, -3.83, 12.88], [-4.02, -0.46, 13.53], [-6.03, -6.16, 14.12], [-16.09, -9.83, 14.27], [-4.02, -2.9, 14.8], [-16.09, -12.61, 15.38], [-4.02, -5.69, 15.91], [-6.03, -9.36, 16.06], [-6.03, -2.17, 16.65], [-6.03, -11.69, 17.3], [-4.02, -8.46, 18.56], [-6.03, -5.09, 19.21], [-16.09, -10.79, 19.8], [-4.02, -1.57, 19.95], [-6.03, -7.53, 20.49], [-4.02, -4.36, 21.06], [-6.03, -10.32, 21.59], [-6.03, -1.1, 21.74], [-4.02, -6.8, 22.33], [-6.03, -3.43, 22.98], [-4.03, -0.24, 24.31], [-16.09, -9.76, 24.82], [-4.03, -2.54, 25.61], [-6.09, -6.22, 25.45], [-16.11, -12.15, 26.16], [-6.07, -9.02, 26.64], [-6.05, -2.05, 27.38], [-4.03, -5.64, 27.09], [-6.04, -11.38, 28.02], [-4.04, -7.83, 28.51], [-4.29, -0.09, 50.25], [-4.29, -3.33, 50.38], [-4.3, -3.31, 47.32], [-4.29, -0.11, 47.25], [-4.29, -0.1, 44.04], [-4.29, -3.32, 44.04], [-4.29, -3.32, 40.86], [-4.29, -0.1, 40.86], [-4.29, -0.1, 37.68], [-4.29, -3.32, 37.68], [-4.29, -3.42, 34.37], [-4.29, -0.1, 34.44], [-4.3, -0.3, 31.38], [-4.28, -3.33, 31.28], [-7.31, -3.31, 50.25], [-7.31, -6.55, 50.38], [-7.31, -6.53, 47.32], [-7.31, -3.33, 47.25], [-7.31, -3.32, 44.04], [-7.31, -6.54, 44.04], [-7.31, -6.54, 40.86], [-7.31, -3.32, 40.86], [-7.31, -3.32, 37.68], [-7.31, -6.54, 37.68], [-7.3, -6.6, 34.46], [-7.3, -3.29, 34.47], [-7.31, -3.49, 31.45], [-7.29, -6.46, 31.5], [-10.33, -6.53, 50.25], [-10.32, -9.77, 50.38], [-10.33, -9.75, 47.32], [-10.32, -6.55, 47.25], [-10.32, -6.54, 44.04], [-10.32, -9.76, 44.04], [-10.32, -9.76, 40.86], [-10.32, -6.54, 40.86], [-10.32, -6.54, 37.68], [-10.32, -9.76, 37.68], [-10.33, -9.82, 34.45], [-10.32, -6.54, 34.41], [-10.35, -6.79, 31.24], [-10.33, -9.79, 31.48], [-13.34, -9.76, 50.25], [-7.31, -0.11, 50.38], [-7.31, -0.09, 47.32], [-13.34, -9.77, 47.25], [-13.34, -9.76, 44.04], [-7.31, -0.1, 44.04], [-7.31, -0.1, 40.86], [-13.34, -9.76, 40.86], [-13.34, -9.76, 37.68], [-7.31, -0.1, 37.68], [-7.31, -0.15, 34.41], [-13.34, -9.75, 34.43], [-13.36, -10.0, 31.34], [-7.3, -0.13, 31.38], [-10.33, -0.09, 50.25], [-10.32, -3.33, 50.38], [-10.33, -3.31, 47.32], [-10.32, -0.11, 47.25], [-10.32, -0.1, 44.04], [-10.32, -3.32, 44.04], [-10.32, -3.32, 40.86], [-10.32, -0.1, 40.86], [-10.32, -0.1, 37.68], [-10.32, -3.32, 37.68], [-10.32, -3.43, 34.35], [-10.32, -0.1, 34.42], [-10.33, -0.3, 31.37], [-10.32, -3.33, 31.31], [-13.34, -3.31, 50.25], [-13.34, -6.55, 50.38], [-13.34, -6.53, 47.32], [-13.34, -3.33, 47.25], [-13.34, -3.32, 44.04], [-13.34, -6.54, 44.04], [-13.34, -6.54, 40.86], [-13.34, -3.32, 40.86], [-13.34, -3.32, 37.68], [-13.34, -6.54, 37.68], [-13.34, -6.61, 34.45], [-13.34, -3.29, 34.47], [-13.34, -3.49, 31.45], [-13.35, -6.48, 31.48], [-4.29, -6.53, 50.25], [-16.36, -9.77, 50.38], [-16.36, -9.75, 47.32], [-4.29, -6.55, 47.25], [-4.29, -6.54, 44.04], [-16.35, -9.76, 44.04], [-16.35, -9.76, 40.86], [-4.29, -6.54, 40.86], [-4.29, -6.54, 37.68], [-16.35, -9.76, 37.68], [-16.36, -9.84, 34.45], [-4.29, -6.54, 34.56], [-4.3, -6.74, 31.41], [-16.36, -9.79, 31.46], [-7.31, -9.76, 50.25], [-1.27, -0.11, 50.38], [-1.28, -0.09, 47.32], [-7.31, -9.77, 47.25], [-7.31, -9.76, 44.04], [-1.27, -0.1, 44.04], [-1.27, -0.1, 40.86], [-7.31, -9.76, 40.86], [-7.31, -9.76, 37.68], [-1.27, -0.1, 37.68], [-1.28, -0.16, 34.4], [-7.31, -9.75, 34.44], [-7.31, -9.99, 31.38], [-1.28, -0.11, 31.36]], "largest_force_eV_per_A": 0.027}, "notes_on_the_results": {"warnings": ["Over the whole zone, and with spin–orbit coupling, HSE06 leaves SnTe next to no gap, so it has no band edges to line up.", "The comparison with measurements had no search of the whole zone, and took every spin–orbit shift from r²SCAN, so it doesn't test how the edges of As₂Te₃ are found here."], "why_null": "Values of hse06_gap_eV, bare_ionisation_energy_eV, bare_electron_affinity_eV, valence_offset_eV, conduction_offset_eV and alignment that aren't known to be sound are left out."}, "run_times": ["structure search with the learned potential PET-MAD and D3 (232 atoms): 274 s on 16 vCPUs (AMD EPYC).", "r²SCAN+rVV10 potentials and edges of a bulk crystal in our DFT code, 2 runs (2 to 10 atoms): 4 to 6 s each on 16 vCPUs (AMD EPYC).", "HSE06 band edges of a bulk crystal in our DFT code, 2 runs (2 to 10 atoms): 4 to 19 s each on 16 vCPUs (AMD EPYC).", "r²SCAN+rVV10 relaxation of a slab in our DFT code, 3 runs (112 to 232 atoms): 220 to 1,100 s each on 16 vCPUs (AMD EPYC).", "r²SCAN+rVV10 single point of a slab in our DFT code, 3 runs (112 to 232 atoms): 84 to 282 s each on 16 vCPUs (AMD EPYC).", "HSE06 band edges of As₂Te₃, at listed points and over the zone, in our DFT code (10 atoms): 22 s on 16 vCPUs (AMD EPYC).", "HSE06 band edges of As₂Te₃ over the zone, without and with spin–orbit coupling, each started from r²SCAN, in our DFT code (10 atoms): 510 s on 16 vCPUs (Intel Xeon).", "HSE06 band edges of SnTe, at listed points and over the zone, in our DFT code (2 atoms): 7 s on 16 vCPUs (AMD EPYC).", "HSE06 band edges of SnTe over the zone, without and with spin–orbit coupling, each started from r²SCAN, in our DFT code (2 atoms): 16 s on 16 vCPUs (Intel Xeon)."]}